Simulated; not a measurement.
{"series": "Ordered monolayers: R–COOH → RCOO* + ½ H₂; bare tetragonal W₂N(001), of the β-Mo₂N type, with an N-rich top layer; 3.64 molecules per nm²", "what_changes": "the tail", "about": "These values are gathered from the members' own records, and the series may have further members that aren't given here. A pair of members is compared in the methods that have both. The methods disagree on it if two put it in opposite orders, each by more than any stated margin, and it's otherwise too close to tell if one is within that margin. Signs are counted likewise. A percentage is null where the mean size is within the margin. Agreement between methods doesn't show that they're right.", "quantities": [{"quantity": "the energy of the equation, per molecule, in eV", "methods_and_checks": ["Plane-wave PAW DFT in VASP 6.6.1, at 0 K with no vibrations. rev-vdW-DF2 relaxed the structures, and r²SCAN+rVV10, optB88-vdW and BEEF-vdW are single points on those. These calculations missed our marks against measured monolayers, as their changes of work function are off by 69 to 87%, mostly too negative, and their energies are unchecked. A second, harder search of 55 random layers found a packing over 0.1 eV lower for 3 of them, by up to 0.3 eV (16%). It moved their changes of work function, which depend strongly on the packing, by about 0.14 eV (12%) on average, and by up to 1.6 eV."], "members": [{"member": "R = butyl", "rev-vdW-DF2": -2.91, "r²SCAN+rVV10": -3.19, "optB88-vdW": -3.11, "BEEF-vdW": -2.51}, {"member": "R = phenyl", "rev-vdW-DF2": -2.86, "r²SCAN+rVV10": -3.15, "optB88-vdW": -3.04, "BEEF-vdW": -2.55}, {"member": "R = octyl", "rev-vdW-DF2": -3.06, "r²SCAN+rVV10": -3.31, "optB88-vdW": -3.37, "BEEF-vdW": -2.74}, {"member": "R = 1H,1H,2H,2H-perfluorodecyl", "rev-vdW-DF2": -3.14, "r²SCAN+rVV10": -3.68, "optB88-vdW": -3.73, "BEEF-vdW": -3.06}, {"member": "R = octadecyl", "rev-vdW-DF2": -3.93, "r²SCAN+rVV10": -4.19, "optB88-vdW": -4.59, "BEEF-vdW": -3.52}], "agreement": {"margin": 0.1, "all methods": {"on_each_member's_sign": {"agree": 5, "disagree": 0}, "on_each_pair's_order": {"agree": 8, "disagree": 0, "too_close_to_tell": 2}}, "r²SCAN+rVV10 against rev-vdW-DF2": {"on_each_member's_sign": {"agree": 5, "disagree": 0}, "on_each_pair's_order": {"agree": 8, "disagree": 0, "too_close_to_tell": 2}, "mean_difference": -0.324, "mean_absolute_difference_as_percent_of_the_mean_size": 10.2, "mean_absolute_difference_in_changes_between_members_as_percent_of_their_mean_size": 25.7}, "optB88-vdW against rev-vdW-DF2": {"on_each_member's_sign": {"agree": 5, "disagree": 0}, "on_each_pair's_order": {"agree": 8, "disagree": 0, "too_close_to_tell": 2}, "mean_difference": -0.388, "mean_absolute_difference_as_percent_of_the_mean_size": 12.2, "mean_absolute_difference_in_changes_between_members_as_percent_of_their_mean_size": 57.0}, "BEEF-vdW against rev-vdW-DF2": {"on_each_member's_sign": {"agree": 5, "disagree": 0}, "on_each_pair's_order": {"agree": 8, "disagree": 0, "too_close_to_tell": 2}, "mean_difference": 0.304, "mean_absolute_difference_as_percent_of_the_mean_size": 9.6, "mean_absolute_difference_in_changes_between_members_as_percent_of_their_mean_size": 31.6}}}, {"quantity": "the change of work function, in eV", "methods_and_checks": ["Plane-wave PAW DFT in VASP 6.6.1, at 0 K with no vibrations. rev-vdW-DF2 relaxed the structures, and r²SCAN+rVV10, optB88-vdW and BEEF-vdW are single points on those. These calculations missed our marks against measured monolayers, as their changes of work function are off by 69 to 87%, mostly too negative, and their energies are unchecked. A second, harder search of 55 random layers found a packing over 0.1 eV lower for 3 of them, by up to 0.3 eV (16%). It moved their changes of work function, which depend strongly on the packing, by about 0.14 eV (12%) on average, and by up to 1.6 eV."], "members": [{"member": "R = butyl", "rev-vdW-DF2": -0.98, "r²SCAN+rVV10": -0.84, "optB88-vdW": -0.93, "BEEF-vdW": -0.86}, {"member": "R = phenyl", "rev-vdW-DF2": -1.02, "r²SCAN+rVV10": -0.9, "optB88-vdW": -0.99, "BEEF-vdW": -0.9}, {"member": "R = octyl", "rev-vdW-DF2": -0.81, "r²SCAN+rVV10": -0.67, "optB88-vdW": -0.77, "BEEF-vdW": -0.68}, {"member": "R = 1H,1H,2H,2H-perfluorodecyl", "rev-vdW-DF2": 1.14, "r²SCAN+rVV10": 1.29, "optB88-vdW": 1.2, "BEEF-vdW": 1.3}, {"member": "R = octadecyl", "rev-vdW-DF2": -0.84, "r²SCAN+rVV10": -0.72, "optB88-vdW": -0.79, "BEEF-vdW": -0.72}], "agreement": {"margin": 0.3, "all methods": {"on_each_member's_sign": {"agree": 5, "disagree": 0}, "on_each_pair's_order": {"agree": 4, "disagree": 0, "too_close_to_tell": 6}}, "r²SCAN+rVV10 against rev-vdW-DF2": {"on_each_member's_sign": {"agree": 5, "disagree": 0}, "on_each_pair's_order": {"agree": 4, "disagree": 0, "too_close_to_tell": 6}, "mean_difference": 0.134, "mean_absolute_difference_as_percent_of_the_mean_size": 14.0, "mean_absolute_difference_in_changes_between_members_as_percent_of_their_mean_size": 1.8}, "optB88-vdW against rev-vdW-DF2": {"on_each_member's_sign": {"agree": 5, "disagree": 0}, "on_each_pair's_order": {"agree": 4, "disagree": 0, "too_close_to_tell": 6}, "mean_difference": 0.046, "mean_absolute_difference_as_percent_of_the_mean_size": 4.8, "mean_absolute_difference_in_changes_between_members_as_percent_of_their_mean_size": 1.6}, "BEEF-vdW against rev-vdW-DF2": {"on_each_member's_sign": {"agree": 5, "disagree": 0}, "on_each_pair's_order": {"agree": 4, "disagree": 0, "too_close_to_tell": 6}, "mean_difference": 0.13, "mean_absolute_difference_as_percent_of_the_mean_size": 13.6, "mean_absolute_difference_in_changes_between_members_as_percent_of_their_mean_size": 2.0}}}]}